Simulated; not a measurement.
{"reaction": "Co(CO)3 + CH4 → CoH(CH3)(CO)3", "what": "Oxidative addition in the gas: the metal inserts into the C–H bond of CH4.", "about": "One reaction of two uncharged molecules in the gas. The first is a precursor for atomic layer or chemical vapour deposition, a fragment of one or the product of its earlier exchanges, and the other a co-reactant, etchant, by-product or radical that it may meet. Such reactions run where doses overlap, and are only analogues of those on a surface. The reaction was listed by rule, so the same pair may react faster in another way, and its molecules may never have been made. Each is taken as a monomer, though some, such as BH3 and many of Al's, dimerise. Formulas show which atoms are joined, and no multiple bonds.", "method": {"program": "PySCF 2.15.1, in Gaussian basis sets with density fitting. Elements beyond Kr have scalar-relativistic core potentials, and lighter ones no relativity.", "search": "The learned potential OrbMol-v2 searched each molecule's shapes, conformers and spins. It sought the path from random guesses with the bonds half made, and by drawing the free molecules together, and followed each saddle down on both sides. Isomers of one complex are taken to interconvert freely.", "structures": "The lowest few forms of each molecule and the lowest path's saddles were relaxed in ωB97X-D3(BJ), in def2-TZVP with def2-SVP on C and H. So were that path's intermediates, and the reactants' complex and the deepest one where the potential binds them by over 34 kJ/mol, in one whole spin. That functional also gave the harmonic vibrations (by finite differences), the dipoles, the Mayer bond orders and the Hirshfeld charges, whose free atoms are spherical, spin-restricted Hartree–Fock ones.", "energies": "Single points on those structures in def2-TZVPD, with no counterpoise correction. ωB97M-V is the main method, and each molecule has the spin that is lowest in it. Open shells are unrestricted, and so is a singlet saddle, pair's complex or molecule with a partly filled d shell, where ωB97X-D3(BJ) finds that lower. Those states were tested for stability only in that functional, from which the others start. The d⁰ molecules of Cr, Ru and Os were tested too, unless a doubt says otherwise, but are taken as open shells only where all four functionals prefer that by 8 kJ/mol or more, since exact exchange favours it. Other singlet molecules are restricted and untested. r²SCAN has no exact exchange, and usually puts barriers too low. Spin–orbit coupling is left out, but for the levels of free O, OH and halogen atoms, which are from separate first-order PBE0 runs in our DFT code.", "CCSD(T)": "On restricted Hartree–Fock orbitals with a frozen core, in def2-TZVPP, plus MP2's change on going to def2-QZVPP. It isn't extrapolated to a complete basis. Transition metals' outer s and p shells, and the d shells of Ga to Br and In to I, are correlated in these valence bases with no counterpoise correction, which overbinds their saddles and complexes (by up to 26 kJ/mol, or 39%, in a few tests in MP2).", "thermal_terms": "Ideal gases at 1 bar, of rigid rotors with unscaled harmonic vibrations, each in one conformer. The entropy of modes under about 100 cm⁻¹ is damped by Grimme's formula. All the methods share these terms.", "rates": "Transition-state theory from the free reactants over each saddle, with Eckart's tunnelling. That is in series with their meeting, as hard spheres 5 Å across, and with the products' parting, by detailed balance with such a meeting (or for a single product, with its falling apart at kT/h). They're forward rates, in the limit of high pressure, with any complex in a steady state. An error of 10 kJ/mol changes one eightfold at 300 °C. The shared entropies' error can be tenfold too, and isn't in the spread."}, "known_errors": ["Against measurements on small molecules, ωB97M-V missed three of our five marks. Its reaction enthalpies are off by 7 kJ/mol on average (8%) in 27 cases with no transition metal, which passed, and by 20 (24%) in 14 with one, which missed. Its 16 rates of abstraction are off threefold on average, which passed. Its 12 other rates are off twentyfold, and their changes between like cases by 106%, which missed. The worst are its only two of transition metals: Ti(NMe2)4 with NH3 is ten million times too slow, for no known reason, and Fe(CO)4 with H2, which changes spin, 20,000 times too fast. Its 20 activation energies are off by 7 kJ/mol (42%), which missed. In that order CCSD(T), which lacks that Ti case, is off by 6%, 16%, elevenfold, eightfold and 21%. Four more cases have no calculated rate. Nearly all the rates are of silanes and germanes, and none is of Mo, W, Ru, Rh or Ir, nor of an exchange between centres, a silylation, an addition to an oxo or a transfer of O.", "In 47 random cases with a rate, most of them small, a separate search from other random starts gave one over ten times higher in 1 (2%), by 300,000 times, and over ten times lower in 2.", "DFT refines only the potential's lowest saddle for a stage, unless that fails. "], "molecules": {"Co(CO)3": {"spin": "doublet", "charges_e": ["Co +0.06"], "dipole_D": 0.0, "symmetry_number": 6}, "CH4": {"spin": "singlet", "reacting_bonds": ["C–H 1.10 Å, order 1.00"], "dipole_D": 0.0, "symmetry_number": 12}, "CoH(CH3)(CO)3": {"spin": "doublet", "reacting_bonds": ["Co–C 1.99 Å, order 0.90", "Co–H 1.48 Å, order 0.74"], "charges_e": ["Co +0.02"], "dipole_D": 1.14, "symmetry_number": 1}}, "the_parted_bond_in_the_product": "C–H 2.21 Å, order 0.13", "reaction_enthalpy_at_298_K_kJ_mol": {"ωB97M-V": 76.9, "PW6B95-D3(BJ)": 90.1, "PBE0-D3(BJ)": 81.2, "r²SCAN-D4": 61.6, "CCSD(T)": 44.8, "range": "45.3 kJ/mol, 64% of their mean size", "signs": "agree"}, "of_which_zero_point_kJ_mol": -0.1, "reaction_entropy_at_298_K_J_mol_K": -122.4, "ωB97M-V_reaction_free_energy_at_1_bar_kJ_mol": {"100 °C": 122.7, "200 °C": 134.9, "300 °C": 146.7, "400 °C": 158.3}, "paths": [{"whole_spin": "doublet", "tries": 216, "path": "The lowest found. A lower one may exist.", "stages": [{"saddle_between": "the reactants' complex and the product, by descents in DFT", "imaginary_mode_cm-1": "565i", "enthalpy_over_the_free_reactants_at_298_K_kJ_mol": {"ωB97M-V": 84.5, "PW6B95-D3(BJ)": 96.5, "PBE0-D3(BJ)": 85.1, "r²SCAN-D4": 64.2, "CCSD(T)": 53.8, "range": "42.7 kJ/mol, 56% of their mean size", "signs": "agree"}, "of_which_zero_point_kJ_mol": -3.0, "entropy_at_298_K_J_mol_K": -123.6, "parting": ["C–H 1.76 Å, order 0.26"], "forming": ["Co–C 2.02 Å, order 0.77", "Co–H 1.46 Å, order 0.65"], "charge_on_the_first_reactants_atoms_e": 0.1, "spin_on_them": 1.03, "structure_Å": "Co 0.00 0.00 0.00; C 0.93 0.59 -1.47; O 1.53 1.01 -2.34; C 1.26 -1.21 0.68; O 2.01 -1.88 1.21; C -1.30 -1.17 -0.60; O -2.10 -1.91 -0.95; C -0.97 0.67 1.65; H -1.79 1.28 1.24; H 0.53 1.09 0.82; H -1.41 -0.23 2.11; H -0.48 1.25 2.44"}], "lowest_complexes_found": [{"what": "the reactants' complex", "enthalpy_over_the_free_reactants_at_298_K_kJ_mol": {"ωB97M-V": 4.4, "PW6B95-D3(BJ)": 7.4, "PBE0-D3(BJ)": 2.3, "r²SCAN-D4": -13.7, "range": "21.1 kJ/mol, of values near zero", "signs": "differ"}, "entropy_at_298_K_J_mol_K": -108.5, "parting": ["C–H 1.12 Å, order 0.90"], "forming": ["Co–C 2.41 Å, order 0.21", "Co–H 1.95 Å, order 0.10"], "charge_on_the_first_reactants_atoms_e": -0.12, "spin_on_them": 0.95}]}], "rates": {"°C": [100, 200, 300, 400], "log10_rate_constant_cm3_per_molecule_and_s": {"ωB97M-V": [-24.7, -22.0, -20.3, -19.0], "PW6B95-D3(BJ)": [-26.4, -23.4, -21.4, -19.9], "PBE0-D3(BJ)": [-24.8, -22.2, -20.4, -19.1], "r²SCAN-D4": [-22.0, -19.9, -18.5, -17.5], "CCSD(T)": [-20.4, -18.6, -17.4, -16.6], "range": [6.0, 4.8, 4.0, 3.3]}, "ωB97M-V_log10_chance_per_collision": [-15.4, -12.8, -11.1, -9.9], "ωB97M-V_limited_at_300_°C_by": "a saddle", "ωB97M-V_tunnelling_factor_at_the_highest_saddle": [1.2, 1.1, 1.1, 1.1]}, "doubts": ["A single product has to lose its energy in collisions, so at a reactor's low pressure the rate can be far lower, or the product may fall apart in another way.", "Some of these results are doubtful; see the notes after them."], "notes_on_the_results": {"doubts": ["CCSD(T) is unsure for CoH(CH3)(CO)3, whose T1 diagnostic is 0.053.", "In ωB97X-D3(BJ) CoH(CH3)(CO)3 has a doublet form at least 83 kJ/mol lower, in which a new C–H bond has formed, so it may not last.", "CCSD(T) is unsure for the doublet saddle, whose T1 diagnostic is 0.049."]}, "run_times": ["search over shapes, conformers and spins, with the learned potential OrbMol-v2, 3 runs (5 to 12 atoms): 9 to 45 s each on 4 vCPUs (AMD EPYC, Intel Xeon).", "ωB97X-D3(BJ) relaxations and vibrations, and single points in four functionals, in PySCF (7 atoms): 1,132 s on 16 vCPUs (AMD EPYC).", "ωB97X-D3(BJ) relaxations and vibrations, and single points in four functionals, in PySCF (5 atoms): 15 s on 4 vCPUs (AMD EPYC).", "ωB97X-D3(BJ) relaxations and vibrations, and single points in four functionals, in PySCF (12 atoms): 3,513 s on 8 vCPUs (AMD EPYC).", "search for a reaction's path, with the learned potential OrbMol-v2, 2 runs (12 atoms): 221 to 560 s each on 16 vCPUs (AMD EPYC).", "ωB97X-D3(BJ) saddle search and vibrations, and single points in four functionals, in PySCF (12 atoms): 2,956 s on 8 vCPUs (Intel Xeon).", "ωB97X-D3(BJ) relaxation of a complex, its vibrations, and single points in four functionals, in PySCF (12 atoms): 1,391 s on 8 vCPUs (AMD EPYC).", "CCSD(T) in a triple-zeta basis, and MP2 in that and a quadruple-zeta one, in PySCF, 2 runs (12 atoms): 13,665 to 16,791 s each on 32 vCPUs (AMD EPYC).", "CCSD(T) in a triple-zeta basis, and MP2 in that and a quadruple-zeta one, in PySCF (7 atoms): 3,548 s on 16 vCPUs (AMD EPYC).", "CCSD(T) in a triple-zeta basis, and MP2 in that and a quadruple-zeta one, in PySCF (5 atoms): 7 s on 4 vCPUs (AMD EPYC)."]}